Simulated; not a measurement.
{"formula": "VFe4AlSi2", "space_group": "R-3m", "property": "Raman spectrum", "method": {"name": "harmonic modes at Γ, from force constants, Born charges and Raman tensors by perturbation theory in r²SCAN, with Placzek's formula for a powder's areas at 532 nm and 300 K, off resonance", "program": "The DFT code, with our own scripts for the modes, their symmetries and their areas", "known_error": "In our tests on 40 insulators, half of 110 measured Raman lines were met within 1.4%, and nine in ten within 7%; the line of largest area was the one that is measured strongest in 8 of 10 crystals (whose spectra we took from memory), and no efficiency was set against a measured one."}, "notes": ["Strongest means of largest area. Widths aren't calculated, and a narrow line may stand taller.", "Only a few kinds of bond are examined in naming a mode's motion, so it may also stretch others.", "The remaining notes are on the crystal's structure and ground state.", "In an intermetallic compound, boride, carbide or silicide of a transition metal, the gap in r²SCAN can be too wide as well as too narrow."], "caution": "Some of these results are doubtful; see the notes after them.", "structure": {"cell": {"a": 3.92, "c": 19.24}, "sites": [["V", "3a", 0, 0, 0], ["Fe", "6c", 0, 0, 0.1236], ["Fe", "6c", 0, 0, 0.3732], ["Al", "3b", 0, 0, 0.5], ["Si", "6c", 0, 0, 0.2486]], "relaxed_in": "r²SCAN", "starting_structure": "a guess, made by putting other elements into another crystal's structure, and relaxing or resizing it with learned potentials"}, "values": {"lines_allowed_by_symmetry": 6, "strongest_line_cm-1": 385, "strongest_line_percent_of_area": 54, "strongest_line_efficiency_1e-9_per_cm_per_sr": 8900, "total_efficiency_1e-9_per_cm_per_sr": 16000, "lines": [{"frequency_cm-1": 248, "symmetry": "Eg", "area_percent_of_strongest": 25, "kinetic_energy_and_motion": "Fe 72%, Si 28%"}, {"frequency_cm-1": 325, "symmetry": "A1g", "area_percent_of_strongest": 5, "kinetic_energy_and_motion": "Fe 94%"}, {"frequency_cm-1": 336, "symmetry": "A1g", "area_percent_of_strongest": 20, "kinetic_energy_and_motion": "Fe 99%"}, {"frequency_cm-1": 341, "symmetry": "Eg", "area_percent_of_strongest": 10, "kinetic_energy_and_motion": "Fe 100%"}, {"frequency_cm-1": 370, "symmetry": "Eg", "area_percent_of_strongest": 24, "kinetic_energy_and_motion": "Si 72%, Fe 28%; stretches Fe–Si"}, {"frequency_cm-1": 385, "symmetry": "A1g", "area_percent_of_strongest": 100, "kinetic_energy_and_motion": "Si 93%; stretches Fe–Si"}], "optical_modes_by_where_symmetry_allows_them": {"Raman": "3A1g + 3Eg", "infrared": "4A2u + 4Eu"}, "mean_electronic_permittivity": 29.33}, "ground_state": {"method": "r²SCAN", "program": "dft", "energy_above_hull_meV_per_atom": 0, "magnetic_order": "none"}, "notes_on_the_results": {"notes": ["In the vibration at 385 cm⁻¹, with the largest move of an atom taken as 0.1 Å, the first-order changes of length include 0.00 to +0.02 Å for V–Fe (2.38 to 2.39 Å long) and −0.10 to +0.08 Å for Fe–Si (2.38 to 2.42 Å long, and changing most at 2.40).", "For the three strongest lines, the sites with at least 15% of the kinetic energy are: Si (93%) in the A1g line at 385 cm⁻¹; Fe1 (39%), Fe2 (33%) and Si (28%) in the Eg line at 248 cm⁻¹; Si (72%) and Fe1 (17%) in the Eg line at 370 cm⁻¹. An element's sites are numbered in the structure's order.", "With a least direct gap of only 0.74 eV in r²SCAN, the Raman strengths are rough, and in our test a gap of 1.2 eV gave ZnO the wrong strongest line. They grow fast as a gap narrows, so any error in the gap shows in them, and a laser of 2.33 eV that is near the real gap, or above it, gives other strengths, by resonance.", "A separate calculation of its harmonic spectrum, by frozen waves, found no imaginary mode at its own wavevectors."]}, "run_times": {"this_property": ["r²SCAN DFPT Γ-point phonons, permittivity and Born charges with their ground state (8 atoms, 500 k-points, further k-points of its own for the field's response): 28 s on 16 vCPUs (AMD EPYC).", "r²SCAN DFPT Raman tensors and χ⁽²⁾ with their ground state (8 atoms, 6×6×6 k-mesh, 10×10×10 k-mesh for the density and further k-points of its own for the field's response): 3.6 min on 16 vCPUs (Intel Xeon).", "Together these used 65 vCPU-minutes."]}}